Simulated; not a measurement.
{"formula": "La3BiO3", "space_group": "C2/m", "property": "Seebeck coefficient against doping and temperature", "of": {"carriers": "holes"}, "method": {"name": "Boltzmann equation at a constant relaxation time, on HSE06's bands with spin–orbit coupling, as our own script fitted them to its levels and r²SCAN's", "program": "The DFT code and BoltzTraP2 26.3.1", "known_error": "In our tests on 16 doped crystals with gaps under 1 eV in r²SCAN, it missed 66 measured coefficients by 20 μV/K in the median, and nine in ten by under 70."}, "notes": ["BoltzTraP2 interpolated the bands from 689 k-points that symmetry leaves distinct, and misses further points near the edges by about 3 meV.", "Each mass is that of one parabolic band with as many holes and the same conductivity or Seebeck coefficient. Those are of the holes alone, and count the undoped crystal's own among them.", "While one sign of carrier conducts, the coefficient depends on how the relaxation time changes with energy, and not on its length. The second set of values has scattering in proportion to the density of states, which in doped crystals missed measurements by more, nearly always falling short, and sometimes had the wrong sign.", "Doping only moves the Fermi level in the static crystal's bands, which is crude at 10²¹ per cm³. Phonon drag and polarons are left out, and whether the crystal can be so doped or so heated isn't calculated.", "The remaining notes are on the crystal's structure and ground state.", "With spin–orbit coupling a gap in r²SCAN is usually too narrow, so it needn't be nearer the real one than the gap without."], "caution": "Some of these results are doubtful; see the notes after them.", "values": {"net_doping_per_cm3": [1e+18, 1e+19, 1e+20, 1e+21], "seebeck_coefficient_microvolt_per_K": {"300 K": [474, 282, 128, 35], "600 K": [594, 397, 214, 59], "900 K": [520, 449, 259, 76]}, "seebeck_coefficient_with_scattering_by_density_of_states_microvolt_per_K": {"300 K": [393, 204, 61, 56], "600 K": [509, 314, 144, 78], "900 K": [525, 391, 212, 92]}, "seebeck_coefficient_by_axis_microvolt_per_K": {"best conducting": {"300 K": [478, 285, 131, 36], "600 K": [598, 402, 218, 60], "900 K": [591, 455, 263, 77]}, "second": {"300 K": [441, 248, 80, -35], "600 K": [520, 325, 134, -35], "900 K": [-164, 334, 169, -20]}, "third": {"300 K": [452, 261, 104, -33], "600 K": [540, 346, 157, -27], "900 K": [-228, 336, 188, -10]}}, "conductivity_over_relaxation_time_1e18_per_ohm_m_s": {"300 K": [0.089, 0.88, 8.1, 64], "600 K": [0.078, 0.78, 7.4, 62], "900 K": [0.12, 0.72, 6.9, 59]}, "conductivity_over_relaxation_time_by_axis_1e18_per_ohm_m_s": {"best conducting": {"300 K": [0.24, 2.4, 23, 190], "600 K": [0.22, 2.2, 21, 180], "900 K": [0.32, 2.1, 20, 180]}, "second": {"300 K": [0.018, 0.17, 1.2, 1.4], "600 K": [0.01, 0.098, 0.77, 1.4], "900 K": [0.02, 0.064, 0.52, 1.3]}, "third": {"300 K": [0.0069, 0.066, 0.52, 1.0], "600 K": [0.0046, 0.045, 0.38, 0.97], "900 K": [0.012, 0.032, 0.27, 0.88]}}, "undoped_seebeck_coefficient_microvolt_per_K": {"600 K": 521, "900 K": 424}, "undoped_seebeck_coefficient_with_scattering_by_density_of_states_microvolt_per_K": {"600 K": 696, "900 K": 523}, "undoped_seebeck_coefficient_by_axis_microvolt_per_K": {"best conducting": {"600 K": 816, "900 K": 593}, "second": {"600 K": -562, "900 K": -437}, "third": {"600 K": -576, "900 K": -455}}, "undoped_conductivity_over_relaxation_time_1e18_per_ohm_m_s": {"600 K": 0.0022, "900 K": 0.078}, "undoped_conductivity_over_relaxation_time_by_axis_1e18_per_ohm_m_s": {"best conducting": {"600 K": 0.0052, "900 K": 0.2}, "second": {"600 K": 0.0009, "900 K": 0.024}, "third": {"600 K": 0.0005, "900 K": 0.014}}, "undoped_carriers_of_each_sign_per_cm3": {"600 K": 2.2e+16, "900 K": 9.2e+17}, "fermi_level_below_the_valence_band_top_eV": {"300 K": [-0.07, -0.01, 0.08, 0.28], "600 K": [-0.21, -0.09, 0.04, 0.28], "900 K": [-0.35, -0.2, -0.01, 0.28]}, "conductivity_mass_in_electron_masses": {"300 K": [0.32, 0.32, 0.35, 0.44], "600 K": [0.36, 0.36, 0.38, 0.46], "900 K": [0.4, 0.4, 0.41, 0.48]}, "seebeck_mass_in_electron_masses": {"300 K": [0.86, 0.88, 1.1, 1.2], "600 K": [1.1, 1.1, 1.2, 0.99], "900 K": [1.1, 1.1, 1.1, 0.88]}, "highest_power_factor_over_relaxation_time_1e10_W_per_m_K2_s": {"300 K": 16, "600 K": 41, "900 K": 59}, "doping_at_that_power_factor_per_cm3": {"300 K": 4e+20, "600 K": 3e+20, "900 K": 3e+20}, "seebeck_coefficient_at_that_power_factor_microvolt_per_K": {"300 K": 75, "600 K": 137, "900 K": 166}, "with_a_coefficient_of_at_least_100_microvolt_per_K": {"highest_power_factor_over_relaxation_time_1e10_W_per_m_K2_s": {"300 K": 14}, "doping_at_that_power_factor_per_cm3": {"300 K": 2e+20}, "seebeck_coefficient_at_that_power_factor_microvolt_per_K": {"300 K": 101}}, "gap_of_these_bands_eV": 0.89}, "structure": {"cell": {"a": 13.943, "b": 4.163, "c": 12.409, "beta": 118.79}, "sites": [["La", "4i", 0.1207, 0, 0.4427], ["La", "4i", 0.1285, 0, 0.9021], ["La", "4i", 0.3492, 0, 0.7954], ["Bi", "4i", 0.3768, 0, 0.3171], ["O", "4i", 0.0631, 0, 0.2009], ["O", "4i", 0.3105, 0, 0.5898], ["O", "4i", 0.341, 0, 0.9888]], "relaxed_in": "r²SCAN", "starting_structure": "a guess, made by putting other elements into another crystal's structure, and relaxing or resizing it with learned potentials"}, "ground_state": {"method": "r²SCAN", "program": "dft", "energy_above_hull_meV_per_atom": 0, "magnetic_order": "none"}, "notes_on_the_results": {"notes": ["The bands are r²SCAN's, corrected by a fit to HSE06's own levels at 53 k-points. Near the edges the fit misses a point that is left out of it by about 16 meV, on average.", "The bands have a gap of 0.89 eV, against a gap of 0.68 eV in r²SCAN with spin–orbit coupling. HSE06 was made self-consistent on a thin k-mesh, which can widen a narrow gap by about 0.05 eV. HSE06 places f bands only roughly, so these results would be unreliable if the narrow f bands of La lay near a band edge, which this calculation doesn't tell.", "Within 0.3 eV of their top, the valence bands have maxima at Γ (one valley) and at the zone-boundary point k = (0, 0, 0.5) (one valley, 0.13 eV lower). Here k is in the reciprocal axes of the conventional cell. Near the conduction band's bottom the fit misses one of HSE06's own levels by 42 meV. Valleys with a barrier of under 15 meV between them count as one.", "The undoped crystal's own electrons and holes change the coefficient by 10 μV/K or more up to 10¹⁸ per cm³ at 900 K, and the second set's often at heavier doping and lower temperature too. Those values hang on the gap, and on giving electrons and holes the same relaxation time.", "The undoped values hang on the gap, and the coefficient above all on the assumption that electrons and holes have the same relaxation time. At 600 K they hold only for a perfect crystal, since a real one's defects can outnumber so few carriers. At 300 K the gap is too wide for the sums to give them.", "The values without an axis are for grains of all orientations side by side. In so low a symmetry the axes are the conductivity's principal ones, which are found anew at each doping and temperature. It can conduct under 5% as well along the second and along the third as it does at best, so the coefficient there is of little use, and a few carriers of the other sign can set it.", "The highest power factor is sought among the dopings of 10¹⁷ to 10²¹ per cm³ that give the coefficient the carriers' own sign, and leave the Fermi level within 0.5 eV of the gap. At 300 K its coefficient is under 100 μV/K in size, so the carriers' own conduction of heat would leave a poor thermoelectric.", "The remaining notes are on the crystal's structure and ground state.", "At its size, the gap in r²SCAN is typically 20 to 40% too narrow, by our tests, and can be under half the real one."]}, "run_times": {"this_property": ["r²SCAN+SOC single point with band energies, 12 runs (14 atoms, 81 k-points): from 24 s (bands at 11 k-points) to 1.7 min (bands at 80 k-points) on 16 vCPUs (AMD EPYC), summing to 11 min.", "Gaussian-process model of a hybrid's correction to the bands, 4 runs: 2 to 4 s each on 4 vCPUs (AMD EPYC), summing to 13 s.", "HSE06+SOC single point with band energies, 4 runs (14 atoms, 24 k-points, light settings): from 1.8 min (bands at 9 k-points) to 2.7 min (bands at 12 k-points) on 32 vCPUs (AMD EPYC), summing to 8.5 min.", "BoltzTraP2, band interpolation and Boltzmann transport (14 atoms, 10 bands, 689 irreducible k-points): 15 s on 4 vCPUs (AMD EPYC).", "BoltzTraP2, band interpolation and search for valleys (14 atoms, 10 bands, 689 irreducible k-points): 13 s on 4 vCPUs (AMD EPYC).", "Together these used 7.5 vCPU-hours."]}}